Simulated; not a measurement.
{"formula": "SrGa2(P2O7)2", "space_group": "P-1", "property": "infrared spectrum", "method": {"name": "r²SCAN, from the harmonic vibrations at Γ and the Born charges", "program": "dft", "known_error": "In our tests of r²SCAN on 200 measured infrared and Raman lines of 41 crystals, half of the frequencies were within 1.6% and nine in ten within 7%, soft ones worst, but no intensity was compared with a measurement."}, "notes": ["By symmetry, the optical modes are 27Ag, seen in Raman spectra alone; and 33Au, seen in infrared spectra alone.", "Only a few kinds of bond are examined in naming a mode's motion, so it may also stretch others.", "The lines are at their harmonic, transverse frequencies. Stability away from Γ wasn't calculated. Intensities are areas, averaged over directions and for a mole of the formula as it's written. A relative one has the largest as 100, and is null where symmetry forbids the line. Only the main shares of the kinetic energy are given.", "The remaining notes are on the crystal's structure and ground state.", "The gap in r²SCAN is typically 20 to 30% too narrow, by our tests."], "values": {"infrared_active_lines": 33, "strongest_line_cm-1": 1008, "its_intensity_km_per_mol": 2444, "total_intensity_km_per_mol": 15314, "highest_polar_longitudinal_frequency_cm-1": 1281, "lines": [{"frequency_cm-1": 54, "symmetry": "Au", "relative_intensity": 2, "raman_active": false, "kinetic_energy": "Sr 83%"}, {"frequency_cm-1": 92, "symmetry": "Au", "relative_intensity": 4, "raman_active": false, "kinetic_energy": "Sr 70%, O 16%"}, {"frequency_cm-1": 103, "symmetry": "Ag", "relative_intensity": null, "raman_active": true, "kinetic_energy": "O 75%, P 25%"}, {"frequency_cm-1": 123, "symmetry": "Au", "relative_intensity": 2, "raman_active": false, "kinetic_energy": "Sr 39%, O 29%, Ga 26%"}, {"frequency_cm-1": 138, "symmetry": "Ag", "relative_intensity": null, "raman_active": true, "kinetic_energy": "O 89%"}, {"frequency_cm-1": 139, "symmetry": "Au", "relative_intensity": 0, "raman_active": false, "kinetic_energy": "O 55%, Ga 25%"}, {"frequency_cm-1": 155, "symmetry": "Ag", "relative_intensity": null, "raman_active": true, "kinetic_energy": "O 84%, P 16%"}, {"frequency_cm-1": 177, "symmetry": "Au", "relative_intensity": 0, "raman_active": false, "kinetic_energy": "Ga 61%, O 20%"}, {"frequency_cm-1": 191, "symmetry": "Ag", "relative_intensity": null, "raman_active": true, "kinetic_energy": "O 76%, P 24%", "motion": "shifts P₂O₇ groups"}, {"frequency_cm-1": 196, "symmetry": "Au", "relative_intensity": 15, "raman_active": false, "kinetic_energy": "Ga 51%, O 39%"}, {"frequency_cm-1": 206, "symmetry": "Au", "relative_intensity": 3, "raman_active": false, "kinetic_energy": "O 66%, Ga 21%"}, {"frequency_cm-1": 211, "symmetry": "Ag", "relative_intensity": null, "raman_active": true, "kinetic_energy": "O 82%, P 18%"}, {"frequency_cm-1": 219, "symmetry": "Au", "relative_intensity": 10, "raman_active": false, "kinetic_energy": "O 61%, Ga 30%"}, {"frequency_cm-1": 231, "symmetry": "Au", "relative_intensity": 7, "raman_active": false, "kinetic_energy": "Ga 55%, O 39%"}, {"frequency_cm-1": 235, "symmetry": "Au", "relative_intensity": 8, "raman_active": false, "kinetic_energy": "O 48%, Ga 38%"}, {"frequency_cm-1": 238, "symmetry": "Ag", "relative_intensity": null, "raman_active": true, "kinetic_energy": "O 79%, P 21%"}, {"frequency_cm-1": 243, "symmetry": "Au", "relative_intensity": 8, "raman_active": false, "kinetic_energy": "O 51%, Ga 40%"}, {"frequency_cm-1": 256, "symmetry": "Ag", "relative_intensity": null, "raman_active": true, "kinetic_energy": "O 79%, P 21%"}, {"frequency_cm-1": 264, "symmetry": "Au", "relative_intensity": 9, "raman_active": false, "kinetic_energy": "O 71%, Ga 15%"}, {"frequency_cm-1": 271, "symmetry": "Ag", "relative_intensity": null, "raman_active": true, "kinetic_energy": "O 87%", "motion": "bends P₂O₇ groups"}, {"frequency_cm-1": 298, "symmetry": "Au", "relative_intensity": 16, "raman_active": false, "kinetic_energy": "O 59%, Ga 34%"}, {"frequency_cm-1": 312, "symmetry": "Au", "relative_intensity": 6, "raman_active": false, "kinetic_energy": "O 74%, Ga 16%", "motion": "bends P₂O₇ groups"}, {"frequency_cm-1": 318, "symmetry": "Au", "relative_intensity": 5, "raman_active": false, "kinetic_energy": "O 61%, Ga 28%"}, {"frequency_cm-1": 334, "symmetry": "Ag", "relative_intensity": null, "raman_active": true, "kinetic_energy": "O 93%", "motion": "bends P₂O₇ groups"}, {"frequency_cm-1": 361, "symmetry": "Ag", "relative_intensity": null, "raman_active": true, "kinetic_energy": "O 83%, P 17%", "motion": "bends P₂O₇ groups"}, {"frequency_cm-1": 370, "symmetry": "Au", "relative_intensity": 0, "raman_active": false, "kinetic_energy": "O 76%", "motion": "bends P₂O₇ groups"}, {"frequency_cm-1": 399, "symmetry": "Au", "relative_intensity": 6, "raman_active": false, "kinetic_energy": "O 75%, Ga 18%", "motion": "bends P₂O₇ groups"}, {"frequency_cm-1": 401, "symmetry": "Ag", "relative_intensity": null, "raman_active": true, "kinetic_energy": "O 84%, P 16%", "motion": "bends P₂O₇ groups"}, {"frequency_cm-1": 421, "symmetry": "Ag", "relative_intensity": null, "raman_active": true, "kinetic_energy": "O 94%", "motion": "bends P₂O₇ groups"}, {"frequency_cm-1": 429, "symmetry": "Au", "relative_intensity": 4, "raman_active": false, "kinetic_energy": "O 87%", "motion": "bends P₂O₇ groups"}, {"frequency_cm-1": 455, "symmetry": "Au", "relative_intensity": 11, "raman_active": false, "kinetic_energy": "O 90%", "motion": "bends P₂O₇ groups"}, {"frequency_cm-1": 466, "symmetry": "Ag", "relative_intensity": null, "raman_active": true, "kinetic_energy": "O 94%", "motion": "bends P₂O₇ groups"}, {"frequency_cm-1": 496, "symmetry": "Ag", "relative_intensity": null, "raman_active": true, "kinetic_energy": "O 74%, P 26%", "motion": "bends P₂O₇ groups"}, {"frequency_cm-1": 499, "symmetry": "Au", "relative_intensity": 3, "raman_active": false, "kinetic_energy": "O 70%, P 28%", "motion": "bends P₂O₇ groups"}, {"frequency_cm-1": 521, "symmetry": "Ag", "relative_intensity": null, "raman_active": true, "kinetic_energy": "O 75%, P 25%", "motion": "bends P₂O₇ groups"}, {"frequency_cm-1": 531, "symmetry": "Au", "relative_intensity": 22, "raman_active": false, "kinetic_energy": "O 64%, P 30%", "motion": "bends P₂O₇ groups"}, {"frequency_cm-1": 538, "symmetry": "Ag", "relative_intensity": null, "raman_active": true, "kinetic_energy": "O 74%, P 26%", "motion": "bends P₂O₇ groups"}, {"frequency_cm-1": 544, "symmetry": "Au", "relative_intensity": 19, "raman_active": false, "kinetic_energy": "O 67%, P 28%", "motion": "bends P₂O₇ groups"}, {"frequency_cm-1": 566, "symmetry": "Ag", "relative_intensity": null, "raman_active": true, "kinetic_energy": "O 84%, P 16%", "motion": "bends P₂O₇ groups"}, {"frequency_cm-1": 570, "symmetry": "Au", "relative_intensity": 2, "raman_active": false, "kinetic_energy": "O 80%", "motion": "bends P₂O₇ groups"}, {"frequency_cm-1": 581, "symmetry": "Ag", "relative_intensity": null, "raman_active": true, "kinetic_energy": "O 74%, P 26%", "motion": "bends P₂O₇ groups"}, {"frequency_cm-1": 604, "symmetry": "Au", "relative_intensity": 10, "raman_active": false, "kinetic_energy": "O 67%, P 27%", "motion": "bends P₂O₇ groups"}, {"frequency_cm-1": 629, "symmetry": "Ag", "relative_intensity": null, "raman_active": true, "kinetic_energy": "O 77%, P 23%", "motion": "bends P₂O₇ groups"}, {"frequency_cm-1": 629, "symmetry": "Au", "relative_intensity": 17, "raman_active": false, "kinetic_energy": "O 72%, P 24%", "motion": "bends P₂O₇ groups"}, {"frequency_cm-1": 746, "symmetry": "Au", "relative_intensity": 12, "raman_active": false, "kinetic_energy": "P 56%, O 43%", "motion": "stretches P–O symmetrically"}, {"frequency_cm-1": 773, "symmetry": "Ag", "relative_intensity": null, "raman_active": true, "kinetic_energy": "O 51%, P 49%", "motion": "stretches P–O symmetrically"}, {"frequency_cm-1": 933, "symmetry": "Ag", "relative_intensity": null, "raman_active": true, "kinetic_energy": "O 78%, P 22%", "motion": "stretches P–O"}, {"frequency_cm-1": 952, "symmetry": "Au", "relative_intensity": 65, "raman_active": false, "kinetic_energy": "O 80%, P 20%", "motion": "stretches P–O"}, {"frequency_cm-1": 1007, "symmetry": "Ag", "relative_intensity": null, "raman_active": true, "kinetic_energy": "O 79%, P 21%", "motion": "stretches P–O antisymmetrically"}, {"frequency_cm-1": 1008, "symmetry": "Au", "relative_intensity": 100, "raman_active": false, "kinetic_energy": "O 69%, P 31%", "motion": "stretches P–O antisymmetrically"}, {"frequency_cm-1": 1034, "symmetry": "Ag", "relative_intensity": null, "raman_active": true, "kinetic_energy": "O 68%, P 32%", "motion": "stretches P–O antisymmetrically"}, {"frequency_cm-1": 1036, "symmetry": "Au", "relative_intensity": 36, "raman_active": false, "kinetic_energy": "O 87%", "motion": "stretches P–O"}, {"frequency_cm-1": 1046, "symmetry": "Au", "relative_intensity": 38, "raman_active": false, "kinetic_energy": "O 65%, P 35%", "motion": "stretches P–O antisymmetrically"}, {"frequency_cm-1": 1055, "symmetry": "Ag", "relative_intensity": null, "raman_active": true, "kinetic_energy": "O 64%, P 36%", "motion": "stretches P–O antisymmetrically"}, {"frequency_cm-1": 1111, "symmetry": "Ag", "relative_intensity": null, "raman_active": true, "kinetic_energy": "O 78%, P 22%", "motion": "stretches P–O"}, {"frequency_cm-1": 1115, "symmetry": "Au", "relative_intensity": 49, "raman_active": false, "kinetic_energy": "O 71%, P 28%", "motion": "stretches P–O"}, {"frequency_cm-1": 1148, "symmetry": "Ag", "relative_intensity": null, "raman_active": true, "kinetic_energy": "O 63%, P 37%", "motion": "stretches P–O antisymmetrically"}, {"frequency_cm-1": 1167, "symmetry": "Au", "relative_intensity": 77, "raman_active": false, "kinetic_energy": "O 61%, P 39%", "motion": "stretches P–O antisymmetrically"}, {"frequency_cm-1": 1190, "symmetry": "Au", "relative_intensity": 59, "raman_active": false, "kinetic_energy": "O 64%, P 36%", "motion": "stretches P–O antisymmetrically"}, {"frequency_cm-1": 1242, "symmetry": "Ag", "relative_intensity": null, "raman_active": true, "kinetic_energy": "O 62%, P 38%", "motion": "stretches P–O antisymmetrically"}]}, "structure": {"cell": {"a": 4.741, "b": 7.08, "c": 7.732, "alpha": 90.03, "beta": 87.32, "gamma": 73.15}, "sites": [["Sr", "1a", 0, 0, 0], ["Ga", "1b", 0, 0, 0.5], ["Ga", "1e", 0.5, 0.5, 0], ["P", "2i", 0.0362, 0.3766, 0.2434], ["P", "2i", 0.384, 0.2342, 0.6961], ["O", "2i", 0.0961, 0.1836, 0.3372], ["O", "2i", 0.117, 0.6453, 0.9235], ["O", "2i", 0.1777, 0.103, 0.7008], ["O", "2i", 0.1912, 0.4525, 0.6455], ["O", "2i", 0.317, 0.4319, 0.2072], ["O", "2i", 0.3748, 0.8154, 0.4429], ["O", "2i", 0.4896, 0.2433, 0.8809]], "relaxed_in": "r²SCAN", "starting_structure": "a guess, made by putting other elements into another crystal's structure, and relaxing or resizing it with learned potentials"}, "ground_state": {"method": "r²SCAN", "program": "dft", "energy_above_hull_meV_per_atom": 0, "magnetic_order": "none"}, "notes_on_the_results": {"notes": ["The Born charges, as means over directions and each element's atoms, are 2.56 for Sr, 3.49 for Ga, 3.63 for P and −1.72 for O. A line's dipole needn't follow from the mean Born charges, since their principal values run from −3.15 to −0.95 for O."]}, "run_times": {"this_property": ["r²SCAN DFPT Γ-point phonons, permittivity and Born charges with their ground state (21 atoms, 40 k-points, further k-points of its own for the field's response): 60 s on 16 vCPUs (Intel Xeon)."]}}